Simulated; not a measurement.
{"material": "Pn-3m SiC₂N₄(100) on Cmcm InI(010)", "family": "junctions of semiconductors and insulators", "design": {"substrate": "InI", "film": "SiC2N4", "fit": 1}, "method": "One abrupt interface between two stoichiometric slabs in vacuum, at 0 K, with the film strained to the substrate. Indices are on the axes of each space group's standard setting. Each crystal was relaxed beforehand in r²SCAN+rVV10 in VASP. The learned potential PET-MAD ranked its faces and endings, and with D3 chose the arrangement, and but for magnetic metals and some other magnets set the film's thinning and inner displacements and each slab's far face, which DFT holds as they are. r²SCAN+rVV10 in our DFT code (PAW, 480 eV, dipole correction) relaxed up to 6 Å on each side of the interface, and the same atoms of each slab alone, for up to three pairs of endings. The values are those of the pair with the highest work of separation less the cost of its two cuts, which is the potential's less what the bare slabs gain in DFT. Band edges are those of the unstrained bulk crystals in HSE06, plus any spin–orbit shift from r²SCAN in VASP, lined up by the atoms' potentials in each slab's middle, and followed to the interface along any field there.", "check_against_measurements": {"summary": "The valence offsets were compared with published measurements on 103 pairs, whatever face was measured, and the conduction offsets on 40, many of them derived from measured gaps. They were 0.91 and 0.93 eV off (root mean square). Half of the valence offsets were within 0.38 eV, but 19 missed by over 1 eV, and the worst by 3.9 eV. Sorted afterwards, those with a face that is said to be made neutral by a partly filled plane, or with a warning of a field, did no better than predicting no change, and those with a gap of over 6 eV were about 1.2 eV off. The work and the dipole are unchecked. About a fifth of the library was added after this comparison: most of its magnets, ordered alloys and semimetals, every crystal of over 24 atoms, and those with Pr, Nd or a noble gas.", "properties": {"valence offset": {"bar": "missed, with a mean error in a change of 0.92 eV, against a bar of 0.35 and 1.76 for predicting no change", "least_change_taken_as_resolved": "0.95 eV"}, "conduction offset": {"bar": "missed, with a mean error in a change of 0.70 eV, against a bar of 0.35 and 1.42 for predicting no change", "least_change_taken_as_resolved": "0.95 eV"}}}, "known_limit": "Our DFT code often warns that a k-mesh, which is shifted off Γ, lacks the crystal's symmetry. For 107 bulk crystals with that warning, the HSE06 gaps were within 0.1 eV of VASP's. Its effect on the slabs is untested.", "warnings": ["Nothing tests how far the two crystals would react in time, or whether this interface could be grown. Other faces, endings or oxygen contents can give very different values."], "caution": "Some of these results are doubtful; see the notes after them.", "substrate": {"formula": "InI", "space_group": "Cmcm", "lattice_lengths_A": [4.852, 12.628, 4.711], "face": "(010)", "cells_in_the_ending": 1, "outer_planes_before_relaxing": "In, I at 0.6 Å", "on_the_relaxed_bare_face": "each element's outermost atom lies at a depth of 0.0 Å for In and 0.6 Å for I", "hse06_gap_eV": 1.42, "r2scan_rvv10_gap_without_spin_orbit_coupling_eV": 1.26, "spin_orbit_coupling_included": true, "bare_ionisation_energy_eV": 4.68, "bare_electron_affinity_eV": 3.26}, "film": {"formula": "SiC2N4", "space_group": "Pn-3m", "lattice_lengths_A": [6.639, 6.639, 6.639], "face": "(100)", "cells_in_the_ending": 1, "outer_planes_before_relaxing": "N, C at 0.7 Å, N at 1.4 Å, Si at 2.4 Å (the cut goes through a plane of N₂, and leaves it partly filled, with N)", "on_the_relaxed_bare_face": "each element's outermost atom lies at a depth of 0.0 Å for N, 0.2 Å for C and 1.2 Å for Si", "note": "The lattice lengths are the unstrained crystal's, and the bare levels the strained film's.", "hse06_gap_eV": 5.56, "r2scan_rvv10_gap_without_spin_orbit_coupling_eV": 4.79, "spin_orbit_coupling_included": false, "bare_ionisation_energy_eV": 8.98, "bare_electron_affinity_eV": 3.41}, "fit": "1 cell of SiC₂N₄(100) on 2 of InI(010), with [001] along [101], in 45.7 Å² and 74 atoms; the film is strained by +3.4% and +0.4% in the plane and −4.2% along its normal", "values": {"valence_offset_eV": -2.08, "conduction_offset_eV": 2.07, "work_of_separation_J_per_m2": 0.66, "shortest_distance_across_A": 2.16, "interface_dipole_eV": 2.22, "alignment": "straddling (type I), with the lower conduction edge in InI and the higher valence edge in InI"}, "standard_errors": {}, "definitions": {"valence_offset_eV": "The film's valence edge less the substrate's.", "conduction_offset_eV": "The film's conduction edge less the substrate's.", "work_of_separation_J_per_m2": "The energy to part the interface into two relaxed slabs, with the film still strained.", "shortest_distance_across_A": "The shortest distance between an atom of the substrate and one of the film.", "interface_dipole_eV": "How far joining raises the film's levels against the substrate's, from where a common vacuum level puts them."}, "search": ["the learned potential PET-MAD, with D3's dispersion, relaxed 32 placings, and has a work of separation of 0.79 J/m² for this one", "InI ends, before relaxing and in one cell of its face, in In, I at 0.6 Å", "SiC₂N₄ ends, before relaxing and in one cell of its face, in N, C at 0.7 Å, N at 1.4 Å, Si at 2.4 Å (the cut goes through a plane of N₂, and leaves it partly filled, with N)"], "other_endings": [], "bonding": "shortest distance across 2.16 Å (N–In, the film's atom first); contacts within 1.17 times their covalent radii and 0.7 Å of both atoms' shortest: N–In 2.2 per nm² at 2.16 Å, Si–In 2.2 per nm² at 2.59 Å", "structure": {"cell_A": [[4.711, 4.852, 0.0], [-4.711, 4.852, 0.0], [0.0, 0.0, 56.0]], "symbols": "In I I In In I I In In I I In In I I In In I I In In I I In In I I In In I I In N C N Si N N C C N N Si N N C C N N Si N N C C N N Si N N C C N N Si N N C C N N Si N C N", "substrate_atoms": 32, "positions_from_the_learned_potential_A": [[1.19, 4.85, 7.13], [-1.17, 7.28, 7.71], [-3.53, 4.85, 10.34], [-1.18, 7.27, 10.92], [1.18, 2.43, 13.44], [3.53, 4.85, 14.02], [1.18, 2.43, 16.64], [-1.18, 4.85, 17.23], [1.18, 4.85, 19.75], [-1.18, 7.28, 20.34], [-3.53, 4.85, 22.96], [-1.18, 7.28, 23.55], [1.19, 2.72, 26.13], [3.67, 4.78, 26.75], [0.79, 2.79, 29.46], [-1.72, 4.99, 29.89], [-3.52, 4.85, 7.13], [-1.17, 2.43, 7.71], [1.18, 4.85, 10.34], [-1.18, 2.42, 10.92], [1.18, 7.28, 13.44], [-1.18, 4.85, 14.02], [1.18, 7.28, 16.64], [3.53, 4.85, 17.23], [-3.53, 4.85, 19.75], [-1.18, 2.43, 20.34], [1.18, 4.85, 22.96], [-1.18, 2.43, 23.55], [1.18, 7.45, 25.98], [-1.34, 5.01, 26.57], [1.23, 7.05, 29.21], [1.9, 4.93, 31.05], [0.2, 0.24, 48.87], [-0.72, 0.89, 48.54], [2.93, 6.4, 48.14], [-1.61, 2.9, 47.27], [-2.82, 3.66, 46.47], [-0.16, 3.66, 47.04], [0.75, 8.75, 46.12], [0.74, 4.12, 46.38], [-0.32, 9.06, 45.72], [1.64, 4.61, 45.77], [3.0, 4.4, 44.77], [3.19, 5.8, 43.88], [2.76, 3.0, 43.88], [-1.73, 1.98, 43.29], [-1.73, 6.83, 43.28], [-1.94, 3.01, 42.68], [-1.51, 5.8, 42.67], [-1.73, 4.4, 41.74], [-3.12, 4.62, 40.79], [-0.34, 4.18, 40.78], [-4.09, 4.4, 40.11], [0.63, 4.4, 40.1], [-0.34, 9.02, 39.41], [1.6, 4.62, 39.42], [2.98, 4.4, 38.46], [3.19, 5.8, 37.52], [2.76, 3.0, 37.52], [-1.73, 1.98, 36.92], [-1.73, 6.83, 36.92], [-1.94, 3.01, 36.32], [-1.51, 5.8, 36.31], [-1.39, 4.36, 35.48], [-2.33, 4.47, 34.06], [0.23, 4.12, 35.06], [-3.42, 4.73, 33.62], [1.32, 4.37, 34.64], [-4.48, 5.01, 33.09], [2.45, 4.63, 34.28], [3.47, 4.19, 33.0], [-1.08, 7.37, 32.93], [-0.47, 6.43, 32.43], [-0.0, 5.42, 31.96]], "relaxed_positions_A": [[1.19, 4.85, 7.13], [-1.17, 7.28, 7.71], [-3.53, 4.85, 10.34], [-1.18, 7.27, 10.92], [1.18, 2.43, 13.44], [3.53, 4.85, 14.02], [1.18, 2.43, 16.64], [-1.18, 4.85, 17.23], [1.18, 4.85, 19.75], [-1.18, 7.28, 20.34], [-3.53, 4.85, 22.96], [-1.18, 7.28, 23.55], [1.21, 2.75, 26.11], [3.66, 4.8, 26.8], [0.78, 2.79, 29.52], [-1.69, 5.02, 29.91], [-3.52, 4.85, 7.13], [-1.17, 2.43, 7.71], [1.18, 4.85, 10.34], [-1.18, 2.42, 10.92], [1.18, 7.28, 13.44], [-1.18, 4.85, 14.02], [1.18, 7.28, 16.64], [3.53, 4.85, 17.23], [-3.53, 4.85, 19.75], [-1.18, 2.43, 20.34], [1.18, 4.85, 22.96], [-1.18, 2.43, 23.55], [1.15, 7.47, 25.97], [-1.33, 5.0, 26.61], [1.21, 7.08, 29.29], [1.93, 4.94, 31.01], [0.15, 0.25, 48.82], [-0.77, 0.9, 48.49], [2.87, 6.41, 48.1], [-1.67, 2.91, 47.23], [-2.88, 3.67, 46.42], [-0.22, 3.66, 47.0], [0.69, 8.76, 46.08], [0.68, 4.13, 46.33], [-0.38, 9.06, 45.67], [1.58, 4.62, 45.72], [2.94, 4.4, 44.73], [3.13, 5.81, 43.83], [2.7, 3.01, 43.83], [-1.79, 1.99, 43.24], [-1.79, 6.84, 43.23], [-2.0, 3.01, 42.63], [-1.57, 5.81, 42.63], [-1.79, 4.41, 41.69], [-3.18, 4.63, 40.74], [-0.4, 4.19, 40.73], [-4.15, 4.41, 40.06], [0.57, 4.41, 40.05], [-0.4, 9.03, 39.36], [1.54, 4.63, 39.37], [2.92, 4.41, 38.41], [3.13, 5.81, 37.47], [2.7, 3.01, 37.47], [-1.79, 1.99, 36.88], [-1.79, 6.84, 36.87], [-2.0, 3.01, 36.27], [-1.57, 5.81, 36.27], [-1.42, 4.36, 35.43], [-2.32, 4.46, 33.99], [0.22, 4.12, 35.1], [-3.42, 4.74, 33.59], [1.31, 4.35, 34.64], [-4.5, 5.05, 33.11], [2.44, 4.57, 34.26], [3.46, 4.17, 32.96], [-1.0, 7.37, 32.96], [-0.39, 6.4, 32.5], [0.1, 5.39, 32.08]], "largest_force_eV_per_A": 0.07}, "notes_on_the_results": {"warnings": ["SiC₂N₄'s bare levels, and so the dipole, are those of its partly filled plane, and may be far from a real surface's. So may the line-up, where the crystals hardly bond.", "The joined cell has rearranged, moving an atom of In in InI by 2.0 Å and an atom of N in SiC₂N₄ by 2.8 Å, and another search could end elsewhere.", "The crystals have begun to react or mix, and the values include that. These atoms have lost at least half of their shortest bonds to their own crystal, and are bonded to the other: 1 In of InI (from I to N).", "Alone, the slab of SiC₂N₄ has rearranged, moving an atom of N by 2.7 Å. Its bare levels are that slab's, and the work is measured against it.", "In the joined cell, through much of the slab of SiC₂N₄, some distances between neighbours have changed by about 1.0 Å beyond any strain, so it may no longer have the structure that is named."]}, "run_times": ["structure search with the learned potential PET-MAD and D3 (74 atoms): 266 s on 16 vCPUs (AMD EPYC).", "r²SCAN+rVV10 potentials and edges of a bulk crystal in our DFT code, 2 runs (4 to 14 atoms): 4 to 5 s each on 16 vCPUs (AMD EPYC).", "HSE06 band edges of a bulk crystal in our DFT code, 2 runs (4 to 14 atoms): 7 to 8 s each on 16 vCPUs (AMD EPYC).", "r²SCAN+rVV10 relaxation of a slab in our DFT code, 3 runs (32 to 74 atoms): 50 to 549 s each on 16 vCPUs (Intel Xeon).", "r²SCAN+rVV10 single point of a slab in our DFT code, 3 runs (32 to 74 atoms): 32 to 84 s each on 16 vCPUs (Intel Xeon)."]}